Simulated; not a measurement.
{"series": "Local modes of B_C–B_Si(-1) across hosts", "what_changes": "the host", "about": "These values are gathered from the members' own records, and the series may have further members that aren't given here. A pair of members is compared in the methods that have both. The methods disagree on it if two put it in opposite orders, each by more than any stated margin, and it's otherwise too close to tell if one is within that margin. Signs are counted likewise. A percentage is null where the mean size is within the margin. Agreement between methods doesn't show that they're right.", "quantities": [{"quantity": "the harmonic wavenumber of the highest local vibrational mode of the defect's light atoms and their neighbours, in cm⁻¹", "methods_and_checks": ["Plane-wave PAW DFT in VASP, by finite displacements, in cells of 64 to 224 sites. Each method relaxes the defect itself, on one fixed lattice. A mode counts as local only outside the host's phonon bands, so a defect with none may still vibrate faster than one whose mode lies in a gap between them. Another method's value is for the mode that is highest in r²SCAN, though it may not be that method's own highest. It's r²SCAN's value times their ratio, which may be from a smaller cell or fewer k-points. A small v is a vacancy. For modes of heavier atoms, r²SCAN passed a check against 45 measured lines in semiconductors, with none in an oxide. It found no mode for one. Its harmonic values of the rest were 2.0% off on average and 9% at worst, and its changes between defects in one host were 8% off, with the right sign in 269 of the 270 that were over 3%. HSE06 was about 2% off, and PBEsol and RPBE 3 to 4% too low."], "members": [{"member": "3C-SiC", "note": "In r²SCAN it lies in the gap between the host's phonon bands, from 644 to 743 cm⁻¹. It's mostly a motion of the atoms about the light ones.", "r²SCAN": 723.0, "HSE06": 734.0, "PBEsol": 715.0, "RPBE": 719.0}, {"member": "4H-SiC", "note": "In r²SCAN it lies in the gap between the host's phonon bands, from 627 to 740 cm⁻¹. The light atom with the largest share is B (18%), which is nearest to C at 1.70 Å and C at 1.70 Å.", "r²SCAN": 718.0, "HSE06": 730.0, "PBEsol": 709.0, "RPBE": 713.0}], "agreement": {"margin": 10.0, "all methods": {"on_each_member's_sign": {"agree": 2, "disagree": 0}, "on_each_pair's_order": {"agree": 0, "disagree": 0, "too_close_to_tell": 1}}, "HSE06 against r²SCAN": {"on_each_member's_sign": {"agree": 2, "disagree": 0}, "on_each_pair's_order": {"agree": 0, "disagree": 0, "too_close_to_tell": 1}, "mean_difference": 11.5, "mean_absolute_difference_as_percent_of_the_mean_size": 1.6, "mean_absolute_difference_in_changes_between_members_as_percent_of_their_mean_size": null}, "PBEsol against r²SCAN": {"on_each_member's_sign": {"agree": 2, "disagree": 0}, "on_each_pair's_order": {"agree": 0, "disagree": 0, "too_close_to_tell": 1}, "mean_difference": -8.5, "mean_absolute_difference_as_percent_of_the_mean_size": 1.2, "mean_absolute_difference_in_changes_between_members_as_percent_of_their_mean_size": null}, "RPBE against r²SCAN": {"on_each_member's_sign": {"agree": 2, "disagree": 0}, "on_each_pair's_order": {"agree": 0, "disagree": 0, "too_close_to_tell": 1}, "mean_difference": -4.5, "mean_absolute_difference_as_percent_of_the_mean_size": 0.6, "mean_absolute_difference_in_changes_between_members_as_percent_of_their_mean_size": null}}}]}